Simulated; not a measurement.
{"series": "Wet etching by HO₂⁻, as an oxidant, with 3 further water molecules: MH₂–M′ in a ten-atom cage, as on a (100) face", "what_changes": "the elements", "about": "These values are gathered from the members' own records, and the series may have further members that aren't given here. A pair of members is compared in the methods that have both. The methods disagree on it if two put it in opposite orders, each by more than any stated margin, and it's otherwise too close to tell if one is within that margin. Signs are counted likewise. A percentage is null where the mean size is within the margin. Agreement between methods doesn't show that they're right.", "quantities": [{"quantity": "the free-energy barrier at 25 °C, in kJ/mol, as the largest rise from the separate reactants, their complex or an intermediate", "methods_and_checks": ["Each cluster is a free molecule, whose name gives the bond that breaks after a dash, or as atoms 1 and 2 of its SMILES, and one step's rate isn't a film's etch rate. The functionals' values are def2-TZVPD single points by PySCF 2.15.1, in SMD water unless another continuum is named, on B3LYP-D4's structures, which a learned potential proposed, and with B3LYP-D4's vibrations. Any CCSD(T) is Psi4 1.11's DLPNO, with MP2's correction to the basis limit and ωB97M-V's solvation. The separate reactants are the cluster alone, and the etchant with its waters, each at 1 mol/L but for water, which is pure. Every method's barrier is along the path whose top is the lowest found by ωB97M-V, though it may start from a minimum beside that path, and every method's highest free energy is on that same path, which needn't be the lowest by the other methods. These calculations missed their check against measurements. ωB97M-V's barriers are 13 kJ/mol (17%) off on average for molecules in water, and order 49 of 53 clearly different pairs rightly, but its differences are about as far off as the measured ones are large. Against films' etch rates it's 27 kJ/mol (30%) off for Si, Ge and their compounds, and 44 (54%) too low for metals' oxides. It orders only 24 of 35 clear pairs of films rightly, and wrongly makes nitride faster than silica in dilute HF, and Ge slower than Si in H₂O₂.", "In our oxidations by peroxides, ωB97M-V is on average 14 kJ/mol (about 12% of the barrier) above CCSD(T) at 100 highest saddles whose O–O is over 1.7 Å, by up to 49, but on average level with it at 292 shorter ones. So a barrier with a long O–O is probably too high, and its choice between two mechanisms with unlike O–O lengths is unreliable.", "The products' complex is the lowest oxidised form that was found, which may lie further steps beyond the last saddle."], "members": [{"member": "SiH₂–Si on an edge of a ten-atom cage cut from silicon and capped with H, as on a (100) face", "note": "Oxidation in several steps.", "ωB97M-V": 58.3, "PBE0-D3(BJ)": 53.6, "r²SCAN-D4": 43.9, "LC-ωPBE-D3(BJ)": 86.8, "ωB97M-V in C-PCM": 51.8}, {"member": "SiH₂–Ge on an edge of a ten-atom cage cut from silicon and capped with H, as on a (100) face, with Si elsewhere", "note": "Oxidation in several steps.", "ωB97M-V": 59.2, "PBE0-D3(BJ)": 59.8, "r²SCAN-D4": 48.7, "LC-ωPBE-D3(BJ)": 97.8, "ωB97M-V in C-PCM": 53.1}, {"member": "GeH₂–Si on an edge of a ten-atom cage cut from silicon and capped with H, as on a (100) face, with Si elsewhere", "note": "Oxidation in several steps.", "ωB97M-V": 69.7, "PBE0-D3(BJ)": 64.8, "r²SCAN-D4": 47.4, "LC-ωPBE-D3(BJ)": 108.5, "ωB97M-V in C-PCM": 57.5}], "agreement": {"margin": 4.0, "all methods": {"on_each_member's_sign": {"agree": 3, "disagree": 0}, "on_each_pair's_order": {"agree": 0, "disagree": 0, "too_close_to_tell": 3}}, "PBE0-D3(BJ) against ωB97M-V": {"on_each_member's_sign": {"agree": 3, "disagree": 0}, "on_each_pair's_order": {"agree": 2, "disagree": 0, "too_close_to_tell": 1}, "mean_difference": -3.0, "mean_absolute_difference_as_percent_of_the_mean_size": 5.4, "mean_absolute_difference_in_changes_between_members_as_percent_of_their_mean_size": 48.2}, "r²SCAN-D4 against ωB97M-V": {"on_each_member's_sign": {"agree": 3, "disagree": 0}, "on_each_pair's_order": {"agree": 0, "disagree": 0, "too_close_to_tell": 3}, "mean_difference": -15.7, "mean_absolute_difference_as_percent_of_the_mean_size": 25.2, "mean_absolute_difference_in_changes_between_members_as_percent_of_their_mean_size": 103.5}, "LC-ωPBE-D3(BJ) against ωB97M-V": {"on_each_member's_sign": {"agree": 3, "disagree": 0}, "on_each_pair's_order": {"agree": 2, "disagree": 0, "too_close_to_tell": 1}, "mean_difference": 35.3, "mean_absolute_difference_as_percent_of_the_mean_size": 56.6, "mean_absolute_difference_in_changes_between_members_as_percent_of_their_mean_size": 90.4}, "ωB97M-V in C-PCM against ωB97M-V": {"on_each_member's_sign": {"agree": 3, "disagree": 0}, "on_each_pair's_order": {"agree": 2, "disagree": 0, "too_close_to_tell": 1}, "mean_difference": -8.27, "mean_absolute_difference_as_percent_of_the_mean_size": 13.2, "mean_absolute_difference_in_changes_between_members_as_percent_of_their_mean_size": 53.5}}}, {"quantity": "the path's highest free energy above the separate reactants at 25 °C, in kJ/mol", "methods_and_checks": ["Each cluster is a free molecule, whose name gives the bond that breaks after a dash, or as atoms 1 and 2 of its SMILES, and one step's rate isn't a film's etch rate. The functionals' values are def2-TZVPD single points by PySCF 2.15.1, in SMD water unless another continuum is named, on B3LYP-D4's structures, which a learned potential proposed, and with B3LYP-D4's vibrations. Any CCSD(T) is Psi4 1.11's DLPNO, with MP2's correction to the basis limit and ωB97M-V's solvation. The separate reactants are the cluster alone, and the etchant with its waters, each at 1 mol/L but for water, which is pure. Every method's barrier is along the path whose top is the lowest found by ωB97M-V, though it may start from a minimum beside that path, and every method's highest free energy is on that same path, which needn't be the lowest by the other methods. These calculations missed their check against measurements. ωB97M-V's barriers are 13 kJ/mol (17%) off on average for molecules in water, and order 49 of 53 clearly different pairs rightly, but its differences are about as far off as the measured ones are large. Against films' etch rates it's 27 kJ/mol (30%) off for Si, Ge and their compounds, and 44 (54%) too low for metals' oxides. It orders only 24 of 35 clear pairs of films rightly, and wrongly makes nitride faster than silica in dilute HF, and Ge slower than Si in H₂O₂.", "In our oxidations by peroxides, ωB97M-V is on average 14 kJ/mol (about 12% of the barrier) above CCSD(T) at 100 highest saddles whose O–O is over 1.7 Å, by up to 49, but on average level with it at 292 shorter ones. So a barrier with a long O–O is probably too high, and its choice between two mechanisms with unlike O–O lengths is unreliable.", "The products' complex is the lowest oxidised form that was found, which may lie further steps beyond the last saddle."], "members": [{"member": "SiH₂–Si on an edge of a ten-atom cage cut from silicon and capped with H, as on a (100) face", "ωB97M-V": 58.3, "PBE0-D3(BJ)": 53.6, "r²SCAN-D4": 43.9, "LC-ωPBE-D3(BJ)": 86.8, "ωB97M-V in C-PCM": 51.8}, {"member": "SiH₂–Ge on an edge of a ten-atom cage cut from silicon and capped with H, as on a (100) face, with Si elsewhere", "ωB97M-V": 59.2, "PBE0-D3(BJ)": 59.8, "r²SCAN-D4": 48.7, "LC-ωPBE-D3(BJ)": 97.8, "ωB97M-V in C-PCM": 53.1}, {"member": "GeH₂–Si on an edge of a ten-atom cage cut from silicon and capped with H, as on a (100) face, with Si elsewhere", "ωB97M-V": 69.7, "PBE0-D3(BJ)": 64.8, "r²SCAN-D4": 47.4, "LC-ωPBE-D3(BJ)": 108.5, "ωB97M-V in C-PCM": 57.5}], "agreement": {"margin": 4.0, "all methods": {"on_each_member's_sign": {"agree": 3, "disagree": 0}, "on_each_pair's_order": {"agree": 0, "disagree": 0, "too_close_to_tell": 3}}, "PBE0-D3(BJ) against ωB97M-V": {"on_each_member's_sign": {"agree": 3, "disagree": 0}, "on_each_pair's_order": {"agree": 2, "disagree": 0, "too_close_to_tell": 1}, "mean_difference": -3.0, "mean_absolute_difference_as_percent_of_the_mean_size": 5.4, "mean_absolute_difference_in_changes_between_members_as_percent_of_their_mean_size": 48.2}, "r²SCAN-D4 against ωB97M-V": {"on_each_member's_sign": {"agree": 3, "disagree": 0}, "on_each_pair's_order": {"agree": 0, "disagree": 0, "too_close_to_tell": 3}, "mean_difference": -15.7, "mean_absolute_difference_as_percent_of_the_mean_size": 25.2, "mean_absolute_difference_in_changes_between_members_as_percent_of_their_mean_size": 103.5}, "LC-ωPBE-D3(BJ) against ωB97M-V": {"on_each_member's_sign": {"agree": 3, "disagree": 0}, "on_each_pair's_order": {"agree": 2, "disagree": 0, "too_close_to_tell": 1}, "mean_difference": 35.3, "mean_absolute_difference_as_percent_of_the_mean_size": 56.6, "mean_absolute_difference_in_changes_between_members_as_percent_of_their_mean_size": 90.4}, "ωB97M-V in C-PCM against ωB97M-V": {"on_each_member's_sign": {"agree": 3, "disagree": 0}, "on_each_pair's_order": {"agree": 2, "disagree": 0, "too_close_to_tell": 1}, "mean_difference": -8.27, "mean_absolute_difference_as_percent_of_the_mean_size": 13.2, "mean_absolute_difference_in_changes_between_members_as_percent_of_their_mean_size": 53.5}}}]}